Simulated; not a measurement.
{"formula": "Ti6IrSe2", "space_group": "P-62m", "property": "orbital make-up of the electronic states", "method": {"name": "r²SCAN, with Löwdin's projections of the states", "program": "our DFT code", "known_error": "In our tests on 61 crystals, our DFT code and VASP agreed within 0.05 eV on a centre and 1 point on a share nine times in ten, but another choice of orbitals often changes a share by 10 to 60% of itself, and typically moves a centre by 0.1 eV, or by 0.3 for an early metal's d and 0.7 for a metal's p."}, "notes": ["Our DFT code projects the states on free atoms' orbitals, made orthogonal by Löwdin's method, and our own script averages over energy, so counts and shares are approximate.", "A shell's centre is the mean energy of the middle 80% of its filled states, over all its element's atoms, and its marks are the means around their 10% and 90% points. Its count includes its share of the bonds, so a formally empty shell has one too.", "Energies are from the Fermi level, and states are counted down to −12 eV, or −17 for Ti 3d and Se 4p. A shell may have gaps between its marks, so its centre is a mean and needn't be a level. Weight in a distant band can pull a mark far out, and the centre too.", "Densities of states are of both spins, and are converged to about 5%, except beside narrow peaks and in dips. Those at the Fermi level are averaged over about 0.1 eV, so beside a steep edge they take in its tail.", "The rest of the states lies in shells that aren't named, such as most elements' outer s, or in no orbital, as between the atoms. Most metals' empty p shells aren't projected on, so their neighbours' counts and shares take in part of that weight.", "These states are calculated without spin–orbit coupling, which would split Ir 5d and Se 4p."], "structure": {"cell": {"a": 7.003, "c": 3.425}, "sites": [["Ti", "3f", 0.4152, 0, 0], ["Ti", "3g", 0.74, 0, 0.5], ["Ir", "1a", 0, 0, 0], ["Se", "2d", "1/3", "2/3", 0.5]], "relaxed_in": "r²SCAN", "starting_structure": "a guess, made by putting other elements into a known structure and scaling its cell"}, "values": {"filled_shells": {"Ti 3d": {"electrons_per_atom": 3.0, "centre_eV": -1.75, "lower_mark_eV": -5.3, "upper_mark_eV": -0.3}, "Ir 5d": {"electrons_per_atom": 7.9, "centre_eV": -3.81, "lower_mark_eV": -4.4, "upper_mark_eV": -2.4}, "Se 4p": {"electrons_per_atom": 4.5, "centre_eV": -5.86, "lower_mark_eV": -7.1, "upper_mark_eV": -3.8}}, "states_at_the_fermi_level_per_eV_per_atom": 0.54, "mean_states_per_eV_per_atom_in_ranges_from_the_fermi_level": {"−1.5 to 0 eV": 0.97, "−0.3 to 0 eV": 0.73, "0 to 0.3 eV": 0.51, "0 to 1.5 eV": 0.97}, "shares_at_the_fermi_level_percent": {"Ti 3d": 86, "Ir 5d": 5, "Se 4p": 1, "the rest": 7}, "states_at_the_fermi_level_per_eV_per_atom_of_its_element": {"Ti 3d": 0.7, "Ir 5d": 0.26, "Se 4p": 0.032}}, "ground_state": {"method": "r²SCAN", "program": "our DFT code", "energy_above_hull_meV_per_atom": 62, "magnetic_order": "none"}, "notes_on_the_results": {"notes": ["Within 1.5 eV of the Fermi level the density of states, per eV and atom and averaged over about 0.1 eV, is highest (1.62) at +1.30 eV. Within 1.5 eV of the Fermi level it is lowest (0.50) at +0.25 eV."]}, "run_times": {"this_property": ["Our DFT code, r²SCAN single point with density of states (9 atoms, 360 k-points, 2,299-point k-mesh for the density of states): 78 s on 4 vCPUs (AMD EPYC)."]}}